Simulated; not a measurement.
{"formula": "Fr2KLuCl6", "space_group": "Fm-3m", "property": "orbital make-up of the electronic states", "method": {"name": "r²SCAN+rVV10, with Löwdin's projections of the states", "program": "our DFT code", "known_error": "In our tests on 61 crystals, our DFT code and VASP agreed within 0.05 eV on a centre and 1 point on a share nine times in ten, but another choice of orbitals often changes a share by 10 to 60% of itself, and typically moves a centre by 0.1 eV, or by 0.3 for an early metal's d and 0.7 for a metal's p."}, "notes": ["Our DFT code projects the states on free atoms' orbitals, made orthogonal by Löwdin's method, and our own script averages over energy, so counts and shares are approximate.", "A shell's centre is the mean energy of the middle 80% of its filled states, over all its element's atoms, and its marks are the means around their 10% and 90% points. Its count includes its share of the bonds, so a formally empty shell has one too.", "Energies are from the valence-band top, and states are counted down to −12 eV, or −17 for K 3p, Lu 5d and Cl 3p. A shell may have gaps between its marks, so its centre is a mean and needn't be a level. Weight in a distant band can pull a mark far out, and the centre too.", "The shares of the highest filled and the lowest empty state are means over any states that are degenerate with them. Those within 0.3 eV can differ, since a flatter band nearby can outweigh that state.", "The d shell of Lu is wide enough to take in part of the neighbours' states, so its weight in the filled states can be too high.", "r²SCAN puts Lu's filled 4f levels too high, so their centre is too shallow.", "These states are calculated without spin–orbit coupling, which would split Lu 4f.", "The remaining notes are on the crystal's structure and ground state.", "Nearly all the compounds of Fr from which the hull is built are copies of like elements' compounds, so a missing competing phase is likelier than usual.", "The gap of a halide in r²SCAN+rVV10 is typically 25 to 35% too narrow, by our tests."], "caution": "Some of these results are doubtful; see the notes after them.", "structure": {"cell": {"a": 11.01}, "sites": [["Fr", "8c", 0.25, 0.25, 0.25], ["K", "4a", 0, 0, 0], ["Lu", "4b", 0.5, 0.5, 0.5], ["Cl", "24e", 0.267, 0, 0]], "relaxed_in": "r²SCAN+rVV10", "starting_structure": "a guess, made by putting other elements into another crystal's structure, with its cell estimated from like compounds, by learned potentials and a fit to DFT's volumes"}, "values": {"filled_shells": {"K 3p": {"electrons_per_atom": 6.0, "centre_eV": -10.73, "lower_mark_eV": -10.9, "upper_mark_eV": -10.7}, "Lu 5d": {"electrons_per_atom": 1.8, "centre_eV": null, "lower_mark_eV": null, "upper_mark_eV": -1.3}, "Lu 4f": {"electrons_per_atom": 14.0, "centre_eV": -2.19, "lower_mark_eV": -2.3, "upper_mark_eV": -2.0}, "Cl 3p": {"electrons_per_atom": 5.6, "centre_eV": -0.89, "lower_mark_eV": -1.9, "upper_mark_eV": -0.2}}, "shares_within_0.3_eV_of_the_valence_band_top_percent": {"Cl 3p": 97, "Lu 4f": 2, "the rest": 1}, "shares_within_0.3_eV_of_the_conduction_band_bottom_percent": {"Lu 5d": 10, "Cl 3p": 2, "the rest": 88}, "shares_of_the_highest_filled_state_percent": {"Cl 3p": 100}, "shares_of_the_lowest_empty_state_percent": {"the rest": 100}}, "ground_state": {"method": "r²SCAN+rVV10", "program": "our DFT code", "energy_above_hull_meV_per_atom": 0, "magnetic_order": "none"}, "notes_on_the_results": {"notes": ["Part of Lu 5d lies far down, among the s bands, which pull its lower mark down to −13.2 eV, and can pull its centre too, which comes out at −3.56 eV, so neither is given as a value.", "The highest energy at which K 3p holds most of the states is −10.70 eV, and the next band begins 5.70 eV above that.", "The rest of the states lies in shells that aren't named, such as most elements' outer s, or in no orbital, as between the atoms. At the conduction-band bottom it is so large that the named shells are a poor description. Most metals' empty p shells aren't projected on, so their neighbours' counts and shares take in part of that weight."]}, "run_times": {"this_property": ["Our DFT code, r²SCAN+rVV10 single point with density of states (10 atoms, 4×4×4 k-mesh, 9×9×9 k-mesh for the density of states): 12 s on 16 vCPUs (AMD EPYC)."]}}